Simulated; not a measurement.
{"series": "Adsorption of XeF2 on the hydroxylated (100) faces of Si and Ge", "what_changes": "the share of Ge", "about": "These values are gathered from the members' own records, and the series may have further members that aren't given here. A pair of members is compared in the methods that have both. The methods disagree on it if two put it in opposite orders, each by more than any stated margin, and it's otherwise too close to tell if one is within that margin. Signs are counted likewise. A percentage is null where the mean size is within the margin. Agreement between methods doesn't show that they're right.", "quantities": [{"quantity": "adsorption energy, in eV", "methods_and_checks": ["Plane-wave PAW DFT, with one adsorbate in a periodic slab's cell. A learned potential proposed the poses, r²SCAN+rVV10 relaxed the best, and the other functionals took its lowest structure, which they relaxed again on metals and left as it was elsewhere, so another form may be lower in them. Each value is for the lowest structure found in which the adsorbate stays whole, counted from the clean slab and the free adsorbate, and is negative for binding. A member that reacted in every start, or in effect in its lowest structure, is missing. Reactions weren't searched for and no barrier was calculated, so a member with no remark on a lower product may be only metastable too. Members can also differ in their cell, as each one's coverage shows, and unlike surfaces in their slab's thickness and in how fully they're ended."], "members": [{"member": "Si(100)-(2×1), with one OH and one H on each dimer, and every OH on the same side of the row", "note": "0.8 per nm²; hydrogen-bonded; counted from a metastable form of the clean slab; the search also met a lower product of a reaction, at -7.21 eV in r²SCAN+rVV10; its class is unchecked against measurements", "r²SCAN+rVV10": -0.46, "rev-vdW-DF2": -0.41, "RPBE-D3": -0.35, "HSE06-D3": -0.45, "ωB97M-V": -0.45}, {"member": "Si₀.₅Ge₀.₅(100), with OH on each dimer's Si and H on its Ge, on alternate sides of the row", "note": "0.8 per nm²; hydrogen-bonded; the search also met a lower product of a reaction, at -6.48 eV in r²SCAN+rVV10; its class is unchecked against measurements", "r²SCAN+rVV10": -0.44, "rev-vdW-DF2": -0.37, "RPBE-D3": -0.3, "HSE06-D3": -0.43, "ωB97M-V": -0.45}, {"member": "Ge(100)-(2×1), with one OH and one H on each dimer, and every OH on the same side of the row", "note": "0.8 per nm²; hydrogen-bonded; the search also met a lower product of a reaction, at -5.56 eV in r²SCAN+rVV10; its class is unchecked against measurements", "r²SCAN+rVV10": -0.47, "rev-vdW-DF2": -0.42, "RPBE-D3": -0.37, "HSE06-D3": -0.46, "ωB97M-V": -0.48}], "agreement": {"margin": 0.05, "all methods": {"on_each_member's_sign": {"agree": 3, "disagree": 0}, "on_each_pair's_order": {"agree": 0, "disagree": 0, "too_close_to_tell": 3}}, "rev-vdW-DF2 against r²SCAN+rVV10": {"on_each_member's_sign": {"agree": 3, "disagree": 0}, "on_each_pair's_order": {"agree": 0, "disagree": 0, "too_close_to_tell": 3}, "mean_difference": 0.0567, "mean_absolute_difference_as_percent_of_the_mean_size": 12.4, "mean_absolute_difference_in_changes_between_members_as_percent_of_their_mean_size": null}, "RPBE-D3 against r²SCAN+rVV10": {"on_each_member's_sign": {"agree": 3, "disagree": 0}, "on_each_pair's_order": {"agree": 0, "disagree": 0, "too_close_to_tell": 3}, "mean_difference": 0.117, "mean_absolute_difference_as_percent_of_the_mean_size": 25.5, "mean_absolute_difference_in_changes_between_members_as_percent_of_their_mean_size": null}, "HSE06-D3 against r²SCAN+rVV10": {"on_each_member's_sign": {"agree": 3, "disagree": 0}, "on_each_pair's_order": {"agree": 0, "disagree": 0, "too_close_to_tell": 3}, "mean_difference": 0.01, "mean_absolute_difference_as_percent_of_the_mean_size": 2.2, "mean_absolute_difference_in_changes_between_members_as_percent_of_their_mean_size": null}, "ωB97M-V against r²SCAN+rVV10": {"on_each_member's_sign": {"agree": 3, "disagree": 0}, "on_each_pair's_order": {"agree": 0, "disagree": 0, "too_close_to_tell": 3}, "mean_difference": -0.00333, "mean_absolute_difference_as_percent_of_the_mean_size": 2.2, "mean_absolute_difference_in_changes_between_members_as_percent_of_their_mean_size": null}}}]}